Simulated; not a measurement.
{"formula": "FrCdCmSe3", "space_group": "Cmcm", "property": "effective masses", "method": {"name": "r²SCAN+rVV10 without spin–orbit coupling or phonons, as the bare bands' conductivity masses, averaged over each edge's carriers at 300 K", "program": "The DFT code and BoltzTraP2 26.3.1", "known_error": "We have no test on magnets or on f bands, whose masses depend strongly on the functional."}, "notes": ["A carrier's mass is the harmonic mean over directions.", "The distance to the next band is the least at one k-point, among the states within 0.1 eV of the edge.", "The moments are held in their order, which a real crystal may have lost at 300 K. Another order, even of nearly the same energy, can halve or double a heavy mass.", "In reality an actinide's 5f bands are much changed by spin–orbit coupling and by correlation, which are left out, so the figures for any edge that is made of them are only a rough guide.", "The remaining notes are on the crystal's structure and ground state.", "Nearly all the compounds of Cm and Fr from which the hull is built are copies of like elements' compounds, so a missing competing phase is likelier than usual.", "The gap in r²SCAN+rVV10 is typically 20 to 30% too narrow, by our tests.", "With spin–orbit coupling a gap in r²SCAN+rVV10 is usually too narrow, so it needn't be nearer the real one than the gap without.", "r²SCAN+rVV10 can choose the wrong magnetic order, or give one to a crystal that really has none."], "caution": "The crystal's structure or ground state is in some doubt; see the notes after the results.", "values": {"electron_mass_mₑ": 0.3, "electron_masses_by_direction_mₑ": {"along a": 0.27, "along c": 0.28, "along b": 0.36}, "electron_density_of_states_mass_mₑ": 0.28, "effective_density_of_conduction_states_at_300_K_per_cm3": 3.7e+18, "distance_to_the_next_conduction_band_of_its_spin_eV": 0.15, "hole_mass_mₑ": 1.3, "hole_masses_by_direction_mₑ": {"along a": 0.61, "along c": 2.8, "along b": 3.5}, "hole_density_of_states_mass_mₑ": 2.0, "effective_density_of_valence_states_at_300_K_per_cm3": 6.9e+19, "distance_to_the_next_valence_band_of_its_spin_eV": 0.0}, "structure": {"cell": {"a": 4.318, "b": 16.114, "c": 11.257}, "sites": [["Fr", "4c", 0, 0.2578, 0.25], ["Cd", "4c", 0, 0.542, 0.25], ["Cm", "4a", 0, 0, 0], ["Se", "4c", 0, 0.9424, 0.25], ["Se", "8f", 0, 0.3798, 0.5476]], "relaxed_in": "r²SCAN+rVV10", "starting_structure": "a guess, made by putting other elements into another crystal's structure, with its cell estimated from like compounds, by learned potentials and a fit to DFT's volumes"}, "ground_state": {"method": "r²SCAN+rVV10", "program": "dft", "energy_above_hull_meV_per_atom": 0, "magnetic_order": "antiferromagnetic"}, "notes_on_the_results": {"notes": ["The magnetic cell is twice as large as the crystal's primitive cell. That folds the bands, so the next band can be the same one, brought from another wavevector.", "The remaining notes are on the crystal's structure and ground state.", "The ground state's band edges weren't searched for again with spin–orbit coupling, so its gap with that may be too wide."]}, "run_times": {"this_property": ["r²SCAN+rVV10 single point with band energies, 6 runs (24 atoms, 72 k-points, spin-polarised): from 3.4 min (bands at 26 k-points) to 13 min (bands at 320 k-points) on 16 vCPUs (Intel Xeon), summing to 65 min.", "BoltzTraP2, band interpolation and Boltzmann transport (24 atoms, 34 bands, 631 irreducible k-points): 21 s on 4 vCPUs (AMD EPYC).", "Together these used 17 vCPU-hours."]}}